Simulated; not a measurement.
{"series": "Adsorption of SiH3(NiPr2) on fluorinated crystalline oxides", "what_changes": "the oxide", "about": "These values are gathered from the members' own records, and the series may have further members that aren't given here. A pair of members is compared in the methods that have both. The methods disagree on it if two put it in opposite orders, each by more than any stated margin, and it's otherwise too close to tell if one is within that margin. Signs are counted likewise. A percentage is null where the mean size is within the margin. Agreement between methods doesn't show that they're right.", "quantities": [{"quantity": "adsorption energy, in eV", "methods_and_checks": ["Plane-wave PAW DFT, with one adsorbate in a periodic slab's cell. A learned potential proposed the poses, r²SCAN+rVV10 relaxed the best, and the other functionals took its lowest structure, which they relaxed again on metals and left as it was elsewhere, so another form may be lower in them. Each value is for the lowest structure found in which the adsorbate stays whole, counted from the clean slab and the free adsorbate, and is negative for binding. A member that reacted in every start, or in effect in its lowest structure, is missing. Reactions weren't searched for and no barrier was calculated, so a member with no remark on a lower product may be only metastable too. Members can also differ in their cell, as each one's coverage shows, and unlike surfaces in their slab's thickness and in how fully they're ended."], "members": [{"member": "fluorinated α-Al₂O₃(0001), with 15.3 bridging F per nm²", "note": "0.7 per nm²; no bond to the surface; its class is unchecked against measurements", "r²SCAN+rVV10": -0.45, "rev-vdW-DF2": -0.39, "RPBE-D3": -0.46, "HSE06-D3": -0.54, "ωB97M-V": -0.5}, {"member": "α-cristobalite SiO₂(101) with 4.9 F per nm²", "note": "0.6 per nm²; no bond to the surface; its class is unchecked against measurements", "r²SCAN+rVV10": -0.48, "rev-vdW-DF2": -0.4, "RPBE-D3": -0.45, "HSE06-D3": -0.53, "ωB97M-V": -0.51}, {"member": "fluorinated anatase TiO₂(101), with 5.2 terminal F and 5.2 bridging F per nm²", "note": "0.9 per nm²; no bond to the surface; its class is unchecked against measurements; its own record has a doubt", "r²SCAN+rVV10": -0.83, "rev-vdW-DF2": -0.8, "RPBE-D3": -0.84, "HSE06-D3": -0.62}, {"member": "fluorinated wurtzite ZnO(10-10), with 11.9 F per nm²", "note": "0.7 per nm²; N bonded to the surface's Zn at 2.06 Å, with 1 Zn–O bond of the slab opened; counted from a metastable form of the clean slab; its class is unchecked against measurements", "r²SCAN+rVV10": -1.36, "rev-vdW-DF2": -1.18, "RPBE-D3": -1.25, "HSE06-D3": -1.28, "ωB97M-V": -1.36}, {"member": "fluorinated β-Ga₂O₃(010), with 2.9 terminal F and 8.7 bridging F per nm²", "note": "0.7 per nm²; H bonded to the surface's Ga at 1.70 Å; counted from a metastable form of the clean slab; the search also met a lower product of a reaction, at -2.06 eV in r²SCAN+rVV10; its class is unchecked against measurements", "r²SCAN+rVV10": -1.43, "rev-vdW-DF2": -1.26, "RPBE-D3": -1.16, "HSE06-D3": -1.35, "ωB97M-V": -1.3}, {"member": "fluorinated bixbyite Y₂O₃(111), with 3.1 bridging F per nm²", "note": "0.5 per nm²; Si bonded to the surface's O at 1.71 Å; its class is unchecked against measurements", "r²SCAN+rVV10": -1.37, "rev-vdW-DF2": -0.97, "RPBE-D3": -0.85, "HSE06-D3": -1.6, "ωB97M-V": -1.4}, {"member": "fluorinated monoclinic ZrO₂(-111), with 18.0 F per nm²", "note": "0.8 per nm²; H bonded to the surface's Zr at 2.18 Å, with 1 Zr–F bond of the slab opened; counted from a metastable form of the clean slab; its class is unchecked against measurements", "r²SCAN+rVV10": -0.88, "rev-vdW-DF2": -0.77, "RPBE-D3": -0.75, "HSE06-D3": -1.06, "ωB97M-V": -0.89}, {"member": "fluorinated bixbyite In₂O₃(111), with 3.4 bridging F per nm²", "note": "0.6 per nm²; Si bonded to the surface's F at 1.94 Å, with 1 In–F bond of the slab opened; the search also met a lower product of a reaction, at -2.23 eV in r²SCAN+rVV10; that product may have a partly filled band, so its energy may depend more than usual on the coverage; its class is unchecked against measurements; its own record has a doubt", "r²SCAN+rVV10": -1.14, "rev-vdW-DF2": -0.79, "RPBE-D3": -0.67, "HSE06-D3": -1.22, "ωB97M-V": -1.1}, {"member": "fluorinated rutile SnO₂(110), with 4.7 terminal F and 4.7 bridging F per nm²", "note": "0.8 per nm²; Si bonded to the surface's F at 1.98 Å; on a denser k-mesh than usual; this state may have a partly filled band, so its energy may depend more than usual on the coverage; the search also met a lower product of a reaction, at -3.07 eV in r²SCAN+rVV10; that product may have a partly filled band, so its energy may depend more than usual on the coverage; its class is unchecked against measurements; its own record has a doubt", "r²SCAN+rVV10": -1.2, "rev-vdW-DF2": -1.38, "RPBE-D3": -1.26}, {"member": "fluorinated monoclinic HfO₂(-111), with 18.3 F per nm²", "note": "0.8 per nm²; H bonded to the surface's Hf at 2.15 Å, with 1 Hf–F bond of the slab opened; counted from a metastable form of the clean slab; its class is unchecked against measurements", "r²SCAN+rVV10": -0.91, "rev-vdW-DF2": -0.75, "RPBE-D3": -0.71, "HSE06-D3": -1.05, "ωB97M-V": -0.9}], "agreement": {"margin": 0.05, "all methods": {"on_each_member's_sign": {"agree": 10, "disagree": 0}, "on_each_pair's_order": {"agree": 31, "disagree": 10, "too_close_to_tell": 4}}, "rev-vdW-DF2 against r²SCAN+rVV10": {"on_each_member's_sign": {"agree": 10, "disagree": 0}, "on_each_pair's_order": {"agree": 34, "disagree": 3, "too_close_to_tell": 8}, "mean_difference": 0.136, "mean_absolute_difference_as_percent_of_the_mean_size": 17.1, "mean_absolute_difference_in_changes_between_members_as_percent_of_their_mean_size": 44.4}, "RPBE-D3 against r²SCAN+rVV10": {"on_each_member's_sign": {"agree": 10, "disagree": 0}, "on_each_pair's_order": {"agree": 32, "disagree": 6, "too_close_to_tell": 7}, "mean_difference": 0.165, "mean_absolute_difference_as_percent_of_the_mean_size": 18.0, "mean_absolute_difference_in_changes_between_members_as_percent_of_their_mean_size": 55.6}, "HSE06-D3 against r²SCAN+rVV10": {"on_each_member's_sign": {"agree": 9, "disagree": 0}, "on_each_pair's_order": {"agree": 31, "disagree": 1, "too_close_to_tell": 4}, "mean_difference": -0.0444, "mean_absolute_difference_as_percent_of_the_mean_size": 12.9, "mean_absolute_difference_in_changes_between_members_as_percent_of_their_mean_size": 38.2}, "ωB97M-V against r²SCAN+rVV10": {"on_each_member's_sign": {"agree": 8, "disagree": 0}, "on_each_pair's_order": {"agree": 23, "disagree": 2, "too_close_to_tell": 3}, "mean_difference": 0.0075, "mean_absolute_difference_as_percent_of_the_mean_size": 3.7, "mean_absolute_difference_in_changes_between_members_as_percent_of_their_mean_size": 13.4}}}]}